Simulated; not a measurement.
{"material": "I-42d ZnSnAs₂(100) on R-3m CuGaO₂(01-12)", "family": "junctions of semiconductors and insulators", "design": {"substrate": "CuGaO2", "film": "ZnSnAs2", "fit": 1}, "method": "One abrupt interface between two stoichiometric slabs in vacuum, at 0 K, with the film strained to the substrate. Each crystal was relaxed beforehand in r²SCAN+rVV10 in VASP. The learned potential PET-MAD ranked its faces and endings, and with D3 chose the arrangement, and but for a ferromagnet set the film's thinning and inner displacements and each slab's far face, which DFT holds as they are. r²SCAN+rVV10 in our DFT code (PAW, 480 eV, dipole correction) relaxed up to 6 Å on each side of the interface, and the same atoms of each slab alone, for up to three pairs of endings. The values are those of the pair with the highest work of separation less what its two cuts cost in the potential. Band edges are those of the unstrained bulk crystals in HSE06, plus any spin–orbit shift from r²SCAN in VASP, lined up by the atoms' potentials in each slab's middle, and followed to the interface along any field there.", "check_against_measurements": {"summary": "The valence offsets were compared with published measurements on 103 pairs, whatever face was measured, and the conduction offsets on 40, many of them derived from measured gaps. They were 0.91 and 0.93 eV off (root mean square). Half of the valence offsets were within 0.38 eV, but 19 missed by over 1 eV, and the worst by 3.9 eV. Sorted afterwards, those with a face that is said to be made neutral by a partly filled plane, or with a warning of a field, did no better than predicting no change, and those with a gap of over 6 eV were about 1.2 eV off. The work and the dipole are unchecked. About a fifth of the library was added after this comparison: most of its magnets, ordered alloys and semimetals, every crystal of over 24 atoms, and those with Pr, Nd or a noble gas.", "properties": {"valence offset": {"bar": "missed, with a mean error in a change of 0.92 eV, against a bar of 0.35 and 1.76 for predicting no change", "least_change_taken_as_resolved": "0.95 eV"}, "conduction offset": {"bar": "missed, with a mean error in a change of 0.70 eV, against a bar of 0.35 and 1.42 for predicting no change", "least_change_taken_as_resolved": "0.95 eV"}}}, "warnings": ["Nothing tests whether the two crystals would react, or whether this interface could be grown. Other faces, endings or oxygen contents can give very different values."], "caution": "Some of these results are doubtful; see the notes after them.", "substrate": {"formula": "CuGaO2", "space_group": "R-3m", "lattice_lengths_A": [2.96, 2.96, 17.18], "face": "(01-12)", "cells_in_the_ending": 1, "outer_planes_before_relaxing": "O, CuGa at 0.5 Å, O at 1.1 Å, O at 2.5 Å", "hse06_gap_eV": 2.44, "spin_orbit_coupling_included": true, "bare_ionisation_energy_eV": 5.92, "bare_electron_affinity_eV": 3.48}, "film": {"formula": "ZnSnAs2", "space_group": "I-42d", "lattice_lengths_A": [5.851, 5.851, 11.709], "face": "(100)", "cells_in_the_ending": 1, "outer_planes_before_relaxing": "ZnSn, As₄ at 1.5 Å, Zn₂Sn₂ at 2.9 Å", "hse06_gap_eV": 0.64, "spin_orbit_coupling_included": true, "bare_ionisation_energy_eV": 4.43, "bare_electron_affinity_eV": 3.78}, "fit": "1 cell of ZnSnAs₂(100) on 4 of CuGaO₂(01-12), with [010] along [2-1-10], in 70.8 Å² and 208 atoms; the film is strained by +2.1% and +1.2% in the plane and −1.7% along its normal", "values": {"valence_offset_eV": 1.21, "conduction_offset_eV": -0.58, "work_of_separation_J_per_m2": 0.75, "shortest_distance_across_A": 2.03, "interface_dipole_eV": -0.28, "alignment": "straddling (type I), with the lower conduction edge in ZnSnAs₂ and the higher valence edge in ZnSnAs₂"}, "standard_errors": {}, "definitions": {"valence_offset_eV": "The film's valence edge less the substrate's.", "conduction_offset_eV": "The film's conduction edge less the substrate's.", "work_of_separation_J_per_m2": "The energy to part the interface into two relaxed slabs, with the film still strained.", "shortest_distance_across_A": "The shortest distance between an atom of the substrate and one of the film.", "interface_dipole_eV": "How far joining raises the film's levels against the substrate's, from where a common vacuum level puts them."}, "search": ["the learned potential PET-MAD, with D3's dispersion, relaxed 32 placings of 2 pairs of endings, and has a work of separation of 0.71 J/m² for this one", "CuGaO₂ ends, before relaxing and in one cell of its face, in O, CuGa at 0.5 Å, O at 1.1 Å, O at 2.5 Å", "ZnSnAs₂ ends, before relaxing and in one cell of its face, in ZnSn, As₄ at 1.5 Å, Zn₂Sn₂ at 2.9 Å"], "other_endings": ["in the same DFT with ZnSnAs₂ ending in As₂, Zn₂Sn₂ at 1.6 Å, As₄ at 3.1 Å, which ranks 0.21 J/m² behind: valence offset +0.59 eV, conduction offset −1.21 eV, dipole −0.30 eV and work of separation 0.44 J/m²"], "bonding": "shortest distance across 2.03 Å (Zn–O, the film's atom first); contacts within 1.17 times their covalent radii and 0.7 Å of both atoms' shortest: Zn–O 1.4 per nm² at 2.03 Å, Sn–O 1.4 per nm² at 2.15 Å, As–Ga 2.8 per nm² at 2.74–2.80 Å", "structure": {"cell_A": [[5.92, 0.0, 0.0], [0.0, 11.953, 0.0], [0.0, 0.0, 57.6]], "symbols": "O Cu Ga O O Cu Ga O O Cu Ga O O Cu Ga O O Cu Ga O O Cu Ga O O Cu Ga O O Cu Ga O O Cu Ga O O Cu Ga O O Cu Ga O O Cu Ga O O Cu Ga O O Cu Ga O O Cu Ga O O Cu Ga O O Cu Ga O O Cu Ga O O Cu Ga O O Cu Ga O O Cu Ga O O Cu Ga O O Cu Ga O O Cu Ga O O Cu Ga O O Cu Ga O O Cu Ga O O Cu Ga O O Cu Ga O O Cu Ga O O Cu Ga O O Cu Ga O O Cu Ga O O Cu Ga O O Cu Ga O O Cu Ga O Zn Sn As As As As Zn Zn Sn Sn As As As As Zn Zn Sn Sn As As As As Zn Zn Sn Sn As As As As Zn Zn Sn Sn As As As As Zn Zn Sn Sn As As As As Zn Zn Sn Sn As As As As Zn Zn Sn Sn As As As As Zn Sn", "substrate_atoms": 144, "positions_from_the_learned_potential_A": [[5.92, 1.85, 7.1], [0.0, 0.08, 7.67], [1.48, 2.86, 7.68], [2.96, 4.23, 8.05], [1.48, 2.61, 9.6], [1.48, 0.84, 10.1], [5.92, 3.85, 10.04], [1.48, 5.04, 10.57], [0.0, 3.35, 11.97], [0.0, 1.58, 12.5], [1.48, 4.57, 12.5], [2.96, 5.78, 13.03], [1.48, 4.09, 14.43], [1.48, 2.31, 14.96], [0.0, 5.3, 14.96], [1.48, 0.54, 15.49], [0.0, 4.82, 16.89], [0.0, 3.04, 17.42], [1.48, 0.06, 17.42], [2.96, 1.27, 17.95], [1.48, 5.55, 19.34], [1.48, 3.78, 19.87], [0.0, 0.79, 19.87], [1.48, 2.0, 20.4], [0.0, 0.31, 21.8], [0.0, 4.51, 22.33], [1.48, 1.52, 22.33], [2.95, 2.73, 22.85], [1.47, 1.04, 24.27], [1.47, 5.24, 24.79], [0.01, 2.27, 24.77], [1.47, 3.46, 25.32], [5.88, 1.88, 26.78], [5.84, 0.06, 27.09], [1.5, 3.04, 27.31], [2.97, 4.19, 27.71], [5.92, 7.83, 7.1], [0.0, 6.06, 7.67], [1.48, 8.84, 7.68], [2.96, 10.2, 8.05], [1.48, 8.59, 9.6], [1.48, 6.81, 10.1], [5.92, 9.82, 10.04], [1.48, 11.01, 10.57], [0.0, 9.33, 11.97], [0.0, 7.55, 12.5], [1.48, 10.54, 12.5], [2.96, 11.76, 13.03], [1.48, 10.06, 14.43], [1.48, 8.29, 14.96], [0.0, 11.28, 14.96], [1.48, 6.51, 15.49], [0.0, 10.79, 16.89], [0.0, 9.02, 17.42], [1.48, 6.03, 17.42], [2.96, 7.25, 17.95], [1.48, 11.53, 19.34], [1.48, 9.75, 19.87], [0.0, 6.77, 19.87], [1.48, 7.98, 20.4], [0.0, 6.28, 21.8], [0.0, 10.49, 22.33], [1.48, 7.5, 22.33], [2.95, 8.7, 22.85], [1.48, 7.01, 24.26], [1.49, 11.21, 24.79], [0.03, 8.26, 24.78], [1.5, 9.44, 25.32], [5.9, 7.84, 26.76], [5.85, 6.03, 27.04], [1.52, 9.05, 27.35], [3.01, 10.18, 27.7], [2.96, 1.85, 7.1], [2.96, 0.08, 7.67], [4.44, 2.86, 7.68], [0.0, 4.23, 8.05], [4.44, 2.61, 9.6], [4.44, 0.84, 10.1], [2.96, 3.85, 10.04], [4.44, 5.04, 10.57], [2.96, 3.35, 11.97], [2.96, 1.58, 12.5], [4.44, 4.57, 12.5], [5.92, 5.78, 13.03], [4.44, 4.09, 14.43], [4.44, 2.31, 14.96], [2.96, 5.3, 14.96], [4.44, 0.54, 15.49], [2.96, 4.82, 16.89], [2.96, 3.04, 17.42], [4.44, 0.06, 17.42], [5.92, 1.27, 17.95], [4.44, 5.55, 19.34], [4.44, 3.78, 19.87], [2.96, 0.79, 19.87], [4.44, 2.0, 20.4], [2.96, 0.31, 21.8], [2.96, 4.51, 22.33], [4.44, 1.52, 22.33], [0.01, 2.73, 22.85], [4.44, 1.07, 24.26], [4.45, 5.27, 24.72], [2.93, 2.25, 24.77], [4.43, 3.49, 25.2], [2.97, 1.81, 26.74], [3.07, 0.01, 27.24], [4.39, 3.15, 27.08], [5.87, 4.27, 27.68], [2.96, 7.83, 7.1], [2.96, 6.06, 7.67], [4.44, 8.84, 7.68], [0.0, 10.2, 8.05], [4.44, 8.59, 9.6], [4.44, 6.81, 10.1], [2.96, 9.82, 10.04], [4.44, 11.01, 10.57], [2.96, 9.33, 11.97], [2.96, 7.55, 12.5], [4.44, 10.54, 12.5], [5.92, 11.76, 13.03], [4.44, 10.06, 14.43], [4.44, 8.29, 14.96], [2.96, 11.28, 14.96], [4.44, 6.51, 15.49], [2.96, 10.79, 16.89], [2.96, 9.02, 17.42], [4.44, 6.03, 17.42], [5.92, 7.25, 17.95], [4.44, 11.53, 19.34], [4.44, 9.75, 19.87], [2.96, 6.77, 19.87], [4.44, 7.98, 20.4], [2.96, 6.28, 21.8], [2.96, 10.49, 22.33], [4.44, 7.5, 22.33], [0.01, 8.71, 22.85], [4.45, 7.04, 24.26], [4.44, 11.24, 24.72], [2.94, 8.22, 24.79], [4.44, 9.46, 25.19], [2.99, 7.79, 26.76], [3.06, 6.01, 27.33], [4.42, 9.14, 27.08], [5.9, 10.24, 27.61], [2.79, 1.55, 50.5], [2.73, 7.3, 50.32], [1.16, 11.82, 50.35], [4.43, 3.17, 50.35], [4.47, 9.06, 50.25], [1.02, 5.62, 50.23], [5.81, 7.41, 48.77], [2.86, 4.33, 48.82], [5.71, 1.53, 48.77], [2.79, 10.53, 48.71], [4.27, 5.95, 47.47], [1.19, 8.95, 47.31], [1.46, 2.97, 47.3], [4.32, 0.0, 47.13], [2.81, 1.48, 45.88], [5.77, 10.44, 45.88], [2.81, 7.45, 45.88], [5.77, 4.47, 45.88], [1.33, 11.94, 44.58], [4.16, 2.97, 44.44], [4.43, 8.94, 44.44], [1.33, 5.96, 44.3], [5.77, 7.45, 43.0], [2.81, 4.46, 43.0], [5.77, 1.48, 43.0], [2.81, 10.45, 43.0], [4.29, 5.96, 41.7], [1.2, 8.95, 41.56], [1.47, 2.97, 41.56], [4.29, 11.93, 41.42], [2.81, 1.48, 40.12], [5.77, 10.44, 40.13], [2.81, 7.45, 40.13], [5.77, 4.47, 40.13], [1.33, 11.94, 38.83], [4.16, 2.97, 38.69], [4.43, 8.94, 38.68], [1.33, 5.96, 38.54], [5.77, 7.45, 37.25], [2.81, 4.46, 37.25], [5.77, 1.48, 37.25], [2.81, 10.45, 37.25], [4.29, 5.96, 35.95], [1.2, 8.95, 35.81], [1.47, 2.97, 35.81], [4.29, 11.93, 35.67], [2.81, 1.48, 34.37], [5.77, 10.44, 34.37], [2.81, 7.45, 34.37], [5.77, 4.47, 34.37], [1.37, 11.88, 33.11], [4.16, 3.0, 32.95], [4.42, 8.98, 32.96], [1.3, 5.96, 32.78], [5.7, 7.5, 31.48], [2.89, 4.54, 31.47], [5.75, 1.39, 31.58], [2.79, 10.4, 31.43], [3.99, 6.32, 30.05], [1.41, 8.65, 30.02], [1.57, 2.76, 30.06], [4.13, 0.17, 29.91], [5.79, 10.44, 29.65], [5.79, 4.64, 29.8]], "relaxed_positions_A": [[5.92, 1.85, 7.1], [0.0, 0.08, 7.67], [1.48, 2.86, 7.68], [2.96, 4.23, 8.05], [1.48, 2.61, 9.6], [1.48, 0.84, 10.1], [5.92, 3.85, 10.04], [1.48, 5.04, 10.57], [0.0, 3.35, 11.97], [0.0, 1.58, 12.5], [1.48, 4.57, 12.5], [2.96, 5.78, 13.03], [1.48, 4.09, 14.43], [1.48, 2.31, 14.96], [0.0, 5.3, 14.96], [1.48, 0.54, 15.49], [0.0, 4.82, 16.89], [0.0, 3.04, 17.42], [1.48, 0.06, 17.42], [2.96, 1.27, 17.95], [1.48, 5.55, 19.34], [1.48, 3.78, 19.87], [0.0, 0.79, 19.87], [1.48, 2.0, 20.4], [0.0, 0.31, 21.8], [0.0, 4.51, 22.33], [1.48, 1.52, 22.33], [2.95, 2.73, 22.85], [1.47, 1.04, 24.26], [1.48, 5.25, 24.8], [0.01, 2.28, 24.77], [1.47, 3.47, 25.32], [5.88, 1.87, 26.77], [5.87, 0.04, 27.07], [1.51, 3.04, 27.3], [2.98, 4.18, 27.7], [5.92, 7.83, 7.1], [0.0, 6.06, 7.67], [1.48, 8.84, 7.68], [2.96, 10.2, 8.05], [1.48, 8.59, 9.6], [1.48, 6.81, 10.1], [5.92, 9.82, 10.04], [1.48, 11.01, 10.57], [0.0, 9.33, 11.97], [0.0, 7.55, 12.5], [1.48, 10.54, 12.5], [2.96, 11.76, 13.03], [1.48, 10.06, 14.43], [1.48, 8.29, 14.96], [0.0, 11.28, 14.96], [1.48, 6.51, 15.49], [0.0, 10.79, 16.89], [0.0, 9.02, 17.42], [1.48, 6.03, 17.42], [2.96, 7.25, 17.95], [1.48, 11.53, 19.34], [1.48, 9.75, 19.87], [0.0, 6.77, 19.87], [1.48, 7.98, 20.4], [0.0, 6.28, 21.8], [0.0, 10.49, 22.33], [1.48, 7.5, 22.33], [2.95, 8.71, 22.85], [1.48, 7.01, 24.26], [1.49, 11.22, 24.8], [0.03, 8.26, 24.78], [1.49, 9.44, 25.31], [5.91, 7.83, 26.75], [5.89, 6.02, 27.04], [1.52, 9.04, 27.34], [3.02, 10.18, 27.69], [2.96, 1.85, 7.1], [2.96, 0.08, 7.67], [4.44, 2.86, 7.68], [0.0, 4.23, 8.05], [4.44, 2.61, 9.6], [4.44, 0.84, 10.1], [2.96, 3.85, 10.04], [4.44, 5.04, 10.57], [2.96, 3.35, 11.97], [2.96, 1.58, 12.5], [4.44, 4.57, 12.5], [5.92, 5.78, 13.03], [4.44, 4.09, 14.43], [4.44, 2.31, 14.96], [2.96, 5.3, 14.96], [4.44, 0.54, 15.49], [2.96, 4.82, 16.89], [2.96, 3.04, 17.42], [4.44, 0.06, 17.42], [5.92, 1.27, 17.95], [4.44, 5.55, 19.34], [4.44, 3.78, 19.87], [2.96, 0.79, 19.87], [4.44, 2.0, 20.4], [2.96, 0.31, 21.8], [2.96, 4.51, 22.33], [4.44, 1.52, 22.33], [0.01, 2.74, 22.85], [4.44, 1.07, 24.26], [4.44, 5.27, 24.72], [2.94, 2.25, 24.77], [4.43, 3.49, 25.21], [2.97, 1.79, 26.73], [3.02, -0.01, 27.18], [4.39, 3.13, 27.08], [5.87, 4.26, 27.67], [2.96, 7.83, 7.1], [2.96, 6.06, 7.67], [4.44, 8.84, 7.68], [0.0, 10.2, 8.05], [4.44, 8.59, 9.6], [4.44, 6.81, 10.1], [2.96, 9.82, 10.04], [4.44, 11.01, 10.57], [2.96, 9.33, 11.97], [2.96, 7.55, 12.5], [4.44, 10.54, 12.5], [5.92, 11.76, 13.03], [4.44, 10.06, 14.43], [4.44, 8.29, 14.96], [2.96, 11.28, 14.96], [4.44, 6.51, 15.49], [2.96, 10.79, 16.89], [2.96, 9.02, 17.42], [4.44, 6.03, 17.42], [5.92, 7.25, 17.95], [4.44, 11.53, 19.34], [4.44, 9.75, 19.87], [2.96, 6.77, 19.87], [4.44, 7.98, 20.4], [2.96, 6.28, 21.8], [2.96, 10.49, 22.33], [4.44, 7.5, 22.33], [0.01, 8.71, 22.84], [4.45, 7.04, 24.25], [4.44, 11.24, 24.72], [2.95, 8.23, 24.78], [4.44, 9.46, 25.19], [2.99, 7.77, 26.74], [3.02, 5.97, 27.22], [4.43, 9.12, 27.08], [5.9, 10.24, 27.61], [2.8, 1.58, 50.56], [2.74, 7.34, 50.37], [1.17, 11.85, 50.41], [4.44, 3.21, 50.41], [4.48, 9.1, 50.3], [1.03, 5.65, 50.28], [5.82, 7.45, 48.82], [2.87, 4.36, 48.87], [5.72, 1.56, 48.83], [2.8, 10.56, 48.77], [4.29, 5.98, 47.53], [1.21, 8.98, 47.36], [1.47, 3.0, 47.35], [4.33, 0.03, 47.18], [2.82, 1.51, 45.93], [5.78, 10.47, 45.93], [2.82, 7.48, 45.93], [5.79, 4.5, 45.93], [1.34, 11.97, 44.63], [4.17, 3.01, 44.49], [4.44, 8.98, 44.49], [1.35, 5.99, 44.35], [5.78, 7.49, 43.05], [2.82, 4.49, 43.05], [5.78, 1.51, 43.06], [2.83, 10.48, 43.06], [4.3, 5.99, 41.76], [1.21, 8.98, 41.62], [1.48, 3.0, 41.61], [4.31, 11.97, 41.47], [2.82, 1.51, 40.18], [5.78, 10.47, 40.18], [2.82, 7.48, 40.18], [5.79, 4.5, 40.18], [1.34, 11.97, 38.88], [4.17, 3.01, 38.74], [4.44, 8.98, 38.74], [1.35, 5.99, 38.6], [5.78, 7.49, 37.3], [2.82, 4.49, 37.3], [5.78, 1.51, 37.3], [2.83, 10.48, 37.3], [4.3, 5.99, 36.0], [1.21, 8.98, 35.86], [1.48, 3.0, 35.86], [4.31, 11.97, 35.72], [2.82, 1.51, 34.43], [5.78, 10.47, 34.43], [2.82, 7.48, 34.43], [5.79, 4.5, 34.43], [1.38, 11.91, 33.15], [4.18, 3.02, 32.99], [4.42, 9.01, 33.0], [1.32, 5.99, 32.83], [5.69, 7.5, 31.56], [2.93, 4.58, 31.53], [5.75, 1.42, 31.63], [2.79, 10.43, 31.47], [3.99, 6.37, 30.07], [1.39, 8.68, 30.05], [1.56, 2.82, 30.09], [4.15, 0.2, 29.94], [5.78, 10.46, 29.62], [5.77, 4.67, 29.78]], "largest_force_eV_per_A": 0.011}, "notes_on_the_results": {"known_limit": "An outer plane is only partly filled on ZnSnAs₂(100) (which keeps ZnSn of a plane of Zn₂Sn₂). Such a face's bare levels may be far from a real surface's, and so may the line-up where the crystals hardly bond. The comparison with measurements didn't count these among its partly filled polar planes. Where a line on other endings gives only their values, their warnings weren't printed. Such an ending may have a field, charge in its bands, next to no gap or rearranged atoms, as about half of those in a test of junctions did. Our DFT code often warns that a k-mesh, which is shifted off Γ, lacks the crystal's symmetry. For 107 bulk crystals with that warning, the HSE06 gaps were within 0.1 eV of VASP's. Its effect on the slabs is untested. "}, "run_times": ["structure search with the learned potential PET-MAD and D3 (208 atoms): 509 s on 16 vCPUs (AMD EPYC).", "r²SCAN+rVV10 potentials and edges of a bulk crystal in our DFT code, 2 runs (4 to 8 atoms): 4 to 6 s each on 16 vCPUs (AMD EPYC).", "HSE06 band edges of a bulk crystal in our DFT code, 2 runs (4 to 8 atoms): 9 to 13 s each on 16 vCPUs (AMD EPYC, Intel Xeon).", "r²SCAN+rVV10 relaxation of a slab in our DFT code, 5 runs (64 to 208 atoms): 116 to 985 s each on 16 vCPUs (AMD EPYC, Intel Xeon).", "r²SCAN+rVV10 single point of a slab in our DFT code, 5 runs (64 to 208 atoms): 34 to 399 s each on 16 vCPUs (AMD EPYC)."]}